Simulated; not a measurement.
{"series": "Pairs of N on a site of O with a defect on a site of O in orthorhombic Si2N2O, at the charge 0", "what_changes": "the partner", "about": "These values are gathered from the members' own records, and the series may have further members that aren't given here. A pair of members is compared in the methods that have both. The methods disagree on it if two put it in opposite orders, each by more than any stated margin, and it's otherwise too close to tell if one is within that margin. Signs are counted likewise. A percentage is null where the mean size is within the margin. Agreement between methods doesn't show that they're right.", "quantities": [{"quantity": "the relaxation volume, in Å³", "methods_and_checks": ["Plane-wave PAW DFT, from supercells' stresses, with each method on its own lattice. Against measurements, and as a share of their mean size, HSE06 missed the volumes of 12 dopants in Si, Ge, GaAs and diamond by 20% on average, the pressure shifts of 16 levels in Si, Ge, GaAs and InP by 19%, and the traceless dipoles of 6 defects in Si and diamond by 26%, with every clear sign right. Most of those levels' shifts are largely the band's own. No other host was checked, and so no oxide or nitride."], "members": [{"member": "F on a site of O", "HSE06": 3.4, "DD-r²SCAN": 3.3, "r²SCAN": 3.6}, {"member": "N on a site of O", "HSE06": 8.4, "DD-r²SCAN": 9.5, "r²SCAN": 10.8}, {"member": "a vacancy of O", "HSE06": -5.9, "DD-r²SCAN": -5.8, "r²SCAN": -5.5}], "agreement": {"margin": 0.7, "all methods": {"on_each_member's_sign": {"agree": 3, "disagree": 0}, "on_each_pair's_order": {"agree": 3, "disagree": 0}}, "DD-r²SCAN against HSE06": {"on_each_member's_sign": {"agree": 3, "disagree": 0}, "on_each_pair's_order": {"agree": 3, "disagree": 0}, "mean_difference": 0.367, "mean_absolute_difference_as_percent_of_the_mean_size": 7.3, "mean_absolute_difference_in_changes_between_members_as_percent_of_their_mean_size": 8.4}, "r²SCAN against HSE06": {"on_each_member's_sign": {"agree": 3, "disagree": 0}, "on_each_pair's_order": {"agree": 3, "disagree": 0}, "mean_difference": 1.0, "mean_absolute_difference_as_percent_of_the_mean_size": 16.9, "mean_absolute_difference_in_changes_between_members_as_percent_of_their_mean_size": 15.4}}}]}